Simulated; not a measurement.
{"series": "Ru at the grain boundaries of Ir (fcc)", "what_changes": "the boundary", "about": "These values are gathered from the members' own records, and the series may have further members that aren't given here. A pair of members is compared in the methods that have both. The methods disagree on it if two put it in opposite orders, each by more than any stated margin, and it's otherwise too close to tell if one is within that margin. Signs are counted likewise. A percentage is null where the mean size is within the margin. Agreement between methods doesn't show that they're right.", "quantities": [{"quantity": "segregation energy, in eV: the guest's lowest form at the boundary less its lowest in the bulk, so negative where it's bound", "methods_and_checks": ["r²SCAN relaxations, from a learned potential's search, with the other methods as single points on those structures, scaled to their own lattices. They're at 0 K, with one guest in a small periodic cell. In our tests on 14 cases in metals, twice the area moved the lowest segregation energy by 0.04 eV on average (6% of the mean size, and at most 0.20 eV), and the change in the work of separation by 0.05 eV on average (5% of the mean size, and at most 0.39 eV). Harder searches on other potentials found a form over 0.05 eV lower, in the bulk or at the boundary, in none of 40 random cases, and on the faces in 1 of 40. This sort missed its lab check, of segregation energies in metals. Differences between guests' enthalpies in one metal were off by 0.43 eV, or 139% of their measured size. The median of three of our higher-energy boundaries stood for a polycrystal. Ours is the lowest site's energy at 0 K, while a measurement is made hot, and averages over many sites."], "members": [{"member": "Σ3 (111)[1-10] symmetric tilt boundary", "r²SCAN": -0.04, "PBEsol": -0.04, "RPBE": -0.03}, {"member": "Σ11 (113)[1-10] symmetric tilt boundary", "r²SCAN": -0.01, "PBEsol": -0.01, "RPBE": -0.01}, {"member": "Σ3 (112)[1-10] symmetric tilt boundary", "r²SCAN": 0.02, "PBEsol": 0.01, "RPBE": 0.01}, {"member": "Σ9 (221)[1-10] symmetric tilt boundary", "r²SCAN": -0.06, "PBEsol": -0.05, "RPBE": -0.05}, {"member": "Σ5 (001) twist boundary", "r²SCAN": -0.05, "PBEsol": -0.04, "RPBE": -0.04}, {"member": "Σ7 (321)[-111] symmetric tilt boundary", "r²SCAN": -0.03, "PBEsol": -0.03, "RPBE": -0.03}, {"member": "Σ9 (114)[1-10] symmetric tilt boundary", "r²SCAN": 0.0, "PBEsol": 0.0, "RPBE": 0.0}, {"member": "Σ5 (210)[001] symmetric tilt boundary", "r²SCAN": -0.01, "PBEsol": -0.01, "RPBE": -0.01}, {"member": "Σ5 (310)[001] symmetric tilt boundary", "r²SCAN": -0.07, "PBEsol": -0.06, "RPBE": -0.06}], "agreement": {"margin": 0.05, "all methods": {"on_each_member's_sign": {"agree": 1, "disagree": 0, "too_close_to_tell": 8}, "on_each_pair's_order": {"agree": 3, "disagree": 0, "too_close_to_tell": 33}}, "PBEsol against r²SCAN": {"on_each_member's_sign": {"agree": 1, "disagree": 0, "too_close_to_tell": 8}, "on_each_pair's_order": {"agree": 3, "disagree": 0, "too_close_to_tell": 33}, "mean_difference": 0.00222, "mean_absolute_difference_as_percent_of_the_mean_size": null, "mean_absolute_difference_in_changes_between_members_as_percent_of_their_mean_size": null}, "RPBE against r²SCAN": {"on_each_member's_sign": {"agree": 1, "disagree": 0, "too_close_to_tell": 8}, "on_each_pair's_order": {"agree": 3, "disagree": 0, "too_close_to_tell": 33}, "mean_difference": 0.00333, "mean_absolute_difference_as_percent_of_the_mean_size": null, "mean_absolute_difference_in_changes_between_members_as_percent_of_their_mean_size": null}}}, {"quantity": "change in the ideal work of separation, in eV for each guest, when the boundary is parted into two free faces, with the guest in its lowest form on or just under either face", "methods_and_checks": ["r²SCAN relaxations, from a learned potential's search, with the other methods as single points on those structures, scaled to their own lattices. They're at 0 K, with one guest in a small periodic cell. In our tests on 14 cases in metals, twice the area moved the lowest segregation energy by 0.04 eV on average (6% of the mean size, and at most 0.20 eV), and the change in the work of separation by 0.05 eV on average (5% of the mean size, and at most 0.39 eV). Harder searches on other potentials found a form over 0.05 eV lower, in the bulk or at the boundary, in none of 40 random cases, and on the faces in 1 of 40. This sort passed its lab check, of the sign of a guest's effect on cohesion in metals. Most of those measurements are loose, and the size of the change is unchecked."], "members": [{"member": "Σ3 (111)[1-10] symmetric tilt boundary", "r²SCAN": -0.07, "PBEsol": -0.05, "RPBE": -0.05}, {"member": "Σ11 (113)[1-10] symmetric tilt boundary", "r²SCAN": -0.04, "PBEsol": -0.03, "RPBE": -0.04}, {"member": "Σ3 (112)[1-10] symmetric tilt boundary", "r²SCAN": -0.07, "PBEsol": -0.05, "RPBE": -0.06}, {"member": "Σ9 (221)[1-10] symmetric tilt boundary", "r²SCAN": -0.07, "PBEsol": -0.07, "RPBE": -0.07}, {"member": "Σ5 (001) twist boundary", "r²SCAN": -0.02, "PBEsol": -0.02, "RPBE": -0.03}, {"member": "Σ7 (321)[-111] symmetric tilt boundary", "r²SCAN": -0.05, "PBEsol": -0.04, "RPBE": -0.04}, {"member": "Σ9 (114)[1-10] symmetric tilt boundary", "note": "The parted cell's thin grains or its second boundary changed as it relaxed. ", "r²SCAN": -0.11, "PBEsol": -0.1, "RPBE": -0.1}, {"member": "Σ5 (210)[001] symmetric tilt boundary", "note": "So its faces are metastable, and the value of a guest that disturbs them is unsure by up to about 0.5 eV.", "r²SCAN": -0.03, "PBEsol": -0.02, "RPBE": -0.03}, {"member": "Σ5 (310)[001] symmetric tilt boundary", "r²SCAN": 0.02, "PBEsol": 0.02, "RPBE": 0.01}], "agreement": {"margin": 0.05, "all methods": {"on_each_member's_sign": {"agree": 2, "disagree": 0, "too_close_to_tell": 7}, "on_each_pair's_order": {"agree": 8, "disagree": 0, "too_close_to_tell": 28}}, "PBEsol against r²SCAN": {"on_each_member's_sign": {"agree": 2, "disagree": 0, "too_close_to_tell": 7}, "on_each_pair's_order": {"agree": 9, "disagree": 0, "too_close_to_tell": 27}, "mean_difference": 0.00889, "mean_absolute_difference_as_percent_of_the_mean_size": 16.7, "mean_absolute_difference_in_changes_between_members_as_percent_of_their_mean_size": null}, "RPBE against r²SCAN": {"on_each_member's_sign": {"agree": 3, "disagree": 0, "too_close_to_tell": 6}, "on_each_pair's_order": {"agree": 8, "disagree": 0, "too_close_to_tell": 28}, "mean_difference": 0.00333, "mean_absolute_difference_as_percent_of_the_mean_size": 14.6, "mean_absolute_difference_in_changes_between_members_as_percent_of_their_mean_size": null}}}]}